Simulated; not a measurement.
{"what": "One Ar atom of 50 eV hits β-Si₃N₄(0001) with 6.0 NH₂ and 6.0 NH per nm², after 4.0 exchanges per nm² of NH₂ for Cl, along the normal, as an ion from a plasma would", "aimed_at": "a point 0.1 Å from the highest Si atom", "series": "Other records change one of the energy, the projectile, the angle, the aim and the surface.", "method": "Born–Oppenheimer dynamics on r²SCAN forces from plane-wave PAW DFT in VASP, at a cutoff of 400 eV, with the PAW files Si_GW, N_GW_new, H_GW, Cl_h and Ar_GW, the Γ point, Gaussian smearing of 0.08 eV and no dipole correction. Our script moved the atoms by velocity Verlet, with a varying time step. The slab was relaxed in r²SCAN, to forces of 0.04 eV/Å, and starts at rest, with no thermal or zero-point motion. The Ar arrives as a neutral atom with 50 eV far from the surface, and stands for an ion that has been neutralised on its way in. The atoms at the slab's back are on weak springs, with friction and a mass of at least 16 daltons, so that they take up the shock as a deep solid would. Atoms over 4.9 Å to the side of the first contact have a weaker friction, which takes up what would have spread sideways, unless the projectile has touched them or they're off their sites. Spin-polarised states are tried as atoms come loose. They're also tried every 70 steps while a bond is broken. If a trial's state is lower, and the atom or group that gains the moment is loose, that gets the difference back as motion, having been pulled back by too high a state. Otherwise the difference is lost. Whatever comes clear of the slab is taken out of the cell, and its energy is corrected for the rest of its way by calculating it and the slab apart. The run ends 60 fs after the last atom had 1 eV or was on its way out, or at a limit of time or steps. It goes on for up to 510 fs after the hardest collision while a halogen, or a projectile heavier than He, is driven in and most of the energy is potential, since it may then rebound. If a bond has changed, an atom other than H is over 2 Å from its place, or the slab has gained or lost an atom, it's then relaxed with its back held, which is a sudden quench.", "surface": "The slab was cut from the bulk crystal, with five atomic planes. Its lowest layers are held at the bulk's places, and their cut bonds are capped with H. Its top was annealed with the learned potential PET-MAD-S 1.6, and r²SCAN+rVV10 then chose among several forms. The crystal's own narrow channels run straight through the slab, to its held back. The modified layer is the lowest of 7,481 structures that a search on learned potentials tried, of which r²SCAN+rVV10 in our DFT code relaxed and ranked the best. It needn't be the form that a plasma leaves. The cell is Si₄₅Cl₆N₆₃H₃₃, over 150 Å², and 9.3 Å thick. Here only 60 atoms count as its back, and the rest are free. Before the impact, as judged by distance, 6 of the cell's 6 Cl atoms are already bonded to the host (as 6 SiCl).", "known_errors": "This is one trajectory, and no yield or mean. The first collision changes smoothly with the aim and the energy, but what leaves and what damage stays can change wholly with a shift of a few tenths of an Å, as a real surface's vibrations would bring. The surface is undamaged, where one under a plasma is soon disordered. The electrons stay in their ground state, so an ion's neutralisation energy and any heating of the electrons are left out. Along the part of its path that lies no more than 1 Å outside the slab, Lindhard and Scharff's formula puts the projectile's loss to them at 1.7 eV (3% of its energy), which is only a rough guide for so slow an atom, and ignores the slab's gap, which should lessen it. The usual cells' sizes and frictions were tested with the learned potential NEP89 and a ZBL repulsion, on 780 impacts of Ar at 25 to 75 eV on 13 surfaces, against cells of about 800 to 1,500 atoms, which for the amorphous ones were wider but no deeper. The projectile's fate was the same in 97%, and the energy that it kept differed by a mean 0.4% of the impact's. Where either cell lost an atom off its top, both lost as many in about 70%. The counts of broken bonds differed by 28% of their mean. This sort of impact hasn't been checked against measurements.", "depths": "Depths count down from the host's top, which is the highest atom of its own elements in the slab at rest, outside any loose molecule, and are negative above that. Bonds are judged by distance.", "first_atoms_near_the_line_of_flight_in_r²SCAN": [{"atom": "H", "depth_Å": -0.81, "off_the_line_by_Å": 0.53, "bonded_to": "1 N", "its_shortest_bond_Å": 1.02, "Bader_charge_e": 0.49}, {"atom": "N", "depth_Å": 0.0, "off_the_line_by_Å": 0.93, "bonded_to": "1 Si and 2 H", "its_shortest_bond_Å": 1.01, "Bader_charge_e": -1.74}, {"atom": "H", "depth_Å": -0.25, "off_the_line_by_Å": 1.7, "bonded_to": "1 N", "its_shortest_bond_Å": 1.01, "Bader_charge_e": 0.51}, {"atom": "Si", "depth_Å": 1.43, "off_the_line_by_Å": 0.1, "bonded_to": "4 N", "its_shortest_bond_Å": 1.7, "Bader_charge_e": 3.09}], "the_trajectory_in_r²SCAN": {"fs": 249, "steps": 233, "the_projectile's_greatest_depth_Å": 0.44, "its_closest_approaches_Å": {"Cl": 2.28, "H": 1.35, "N": 1.72, "Si": 1.6}, "falls_to_a_lower_electronic_state": ["0.29 eV at 52 fs", "0.13 eV at 66 fs"], "what_came_clear": [{"what": "H₂", "through": "the top", "clear_after_fs": 86, "from_depths_Å": [-0.8, -0.3], "degrees_from_the_normal": 7, "cost_of_the_rest_of_its_way_when_taken_out_eV": 0.0, "kinetic_energy_of_spinning_and_vibrating_then_eV": 0.05}, {"what": "Ar", "through": "the top", "clear_after_fs": 190, "kinetic_energy_far_away_eV": 2.62, "degrees_from_the_normal": 21, "turned_by_degrees": 159, "cost_of_the_rest_of_its_way_when_taken_out_eV": 0.01}], "greatest_kinetic_energy_of_one_of_the_slab's_atoms_eV": {"Si": {"in_the_trajectory": 5.57, "from_a_head-on_collision_of_two_free_atoms": 48.48}, "N": {"in_the_trajectory": 12.08, "from_a_head-on_collision_of_two_free_atoms": 38.44}, "H": {"in_the_trajectory": 5.56, "from_a_head-on_collision_of_two_free_atoms": 4.8}, "Cl": {"in_the_trajectory": 2.41, "from_a_head-on_collision_of_two_free_atoms": 49.82}}, "where_the_energy_is_at_the_end_eV": {"the_motion_of_all_that_left": 4.12, "the_motion_of_all_that_stayed": 8.89, "potential_energy": 17.51, "taken_up_by_friction": 19.15, "lost_in_changes_of_electronic_state": 0.42, "lost_by_the_total's_error": -0.09}, "some_steps": {"columns": ["fs", "the projectile's depth, Å", "its kinetic energy, eV", "its nearest atom, Å", "the slab's kinetic energy, eV", "the potential energy, eV"], "rows": [[0.8, -3.73, 50.01, "H 2.97", 0.0, -0.01], [5.0, -3.08, 49.95, "H 2.33", 0.0, 0.04], [9.2, -2.43, 49.15, "H 1.74", 0.02, 0.81], [13.5, -1.78, 44.16, "H 1.35", 0.99, 4.84], [18.0, -1.16, 33.56, "N 1.74", 6.52, 9.89], [23.7, -0.51, 24.38, "N 1.91", 15.58, 9.96], [30.2, 0.07, 13.89, "Si 1.62", 16.56, 19.49], [32.3, 0.21, 9.56, "Si 1.60", 16.58, 23.8], [64.1, 0.1, 1.24, "Cl 2.33", 16.78, 30.38], [105.7, -0.96, 2.32, "N 2.91", 15.26, 24.78], [142.6, -2.1, 2.56, "Cl 3.10", 13.03, 23.33], [178.6, -3.29, 2.63, "Cl 3.79", 10.22, 22.3], [219.8, null, null, null, 11.59, 16.94]]}}, "the_hardest_collision": {"about": "The step with the greatest force on the projectile, before anything had left. Its potential energy counts from the slab at rest and the projectile far away, and is a single point in each method on r²SCAN's structures.", "fs": 32.3, "depth_Å": 0.21, "nearest_atom": "Si", "distance_Å": 1.6, "r²SCAN_force_eV_per_Å": 34.0, "the_projectile's_kinetic_energy_eV": 9.56, "potential_energy_eV": {"r²SCAN": 23.8, "r²SCAN+rVV10": 23.58, "PBEsol": 22.48, "RPBE": 24.51}, "the_methods'_spread": "2.03 eV, which is 4% of the impact's energy"}, "afterwards": {"about": "The slab was relaxed in r²SCAN to forces of 0.07 eV/Å, which can leave a few tenths of an eV of strain. The lasting energy is that of this slab, and of each atom or group that was taken out, relaxed and at rest, over the untouched slab's and the free projectile's. The other methods' are single points on r²SCAN's structures.", "lasting_energy_eV (negative is downhill)": {"r²SCAN": 7.96, "r²SCAN+rVV10": 7.94, "PBEsol": 7.19, "RPBE": 7.26}, "methods_on_its_sign": "they agree", "starting_places_with_no_like_atom_within_1_Å": "1 Si, 2 N and 3 H", "the_furthest_moves_of_over_1_Å": ["H from 2.60 -0.39 -0.78 to 5.20 1.39 -2.30", "N from 0.47 -0.80 0.00 to 2.23 0.32 -1.61", "N from 2.96 0.24 -1.50 to 4.53 0.87 -1.74", "N from 0.57 1.56 -1.35 to -0.52 1.23 -1.29", "Si from -0.09 -0.03 -1.43 to 0.68 0.39 -2.09"]}, "starting_structure": {"about": "36 atoms at and beneath the first contact, relaxed in r²SCAN. All places are in Cartesian Å, with x and y from the aim, and z from the host's top. The line of flight crosses x = y = 0 at z = -1.43.", "cell": [[-6.579, 11.395, 0.0], [-6.579, -11.395, 0.0], [0.0, 0.0, 23.3]], "r²SCAN_gap_on_these_k-points_eV": 4.72, "atoms": ["H 0.50 -0.18 0.81", "Cl -1.48 2.93 0.36", "Cl 2.78 2.67 0.36", "Cl -3.83 -1.11 0.36", "Cl -1.49 -4.63 0.35", "H 0.06 -1.70 0.25", "H 4.55 -0.14 0.25", "N 0.47 -0.80 0.00", "N 5.12 -0.93 0.00", "H -2.24 0.44 -0.67", "H 1.00 4.54 -0.67", "H -3.62 3.54 -0.67", "H 2.60 -0.39 -0.78", "H 1.25 -3.26 -0.78", "N 0.57 1.56 -1.35", "Si -0.09 -0.03 -1.43", "Si 2.26 1.78 -1.46", "Si -0.46 2.92 -1.46", "Si -0.45 -4.64 -1.46", "Si -4.35 -1.99 -1.46", "N 2.96 0.24 -1.50", "N 0.52 -3.26 -1.50", "N 0.52 4.29 -1.53", "N -1.78 0.17 -1.54", "N 2.75 -2.21 -2.80", "N -3.82 1.59 -2.81", "N 2.78 2.60 -2.89", "Si 1.04 -2.40 -2.90", "Si -2.79 0.20 -2.90", "N -1.42 2.97 -2.90", "Si 3.45 -0.63 -2.90", "N -3.83 -1.19 -2.90", "N 0.34 -0.83 -2.91", "N 0.56 1.59 -4.34", "Si -0.12 0.00 -4.35", "N -1.85 0.17 -4.35"]}, "run_times": ["r²SCAN relaxation in VASP (147 atoms): 923 s on 32 vCPUs (AMD EPYC).", "single points of a free atom or molecule in VASP, in several spin states (r²SCAN), 2 runs (1 to 2 atoms): 32 to 37 s each on 16 vCPUs (AMD EPYC, Intel Xeon).", "a leg of a r²SCAN trajectory in VASP, 3 runs (148 atoms): 6,556 to 7,676 s each on 32 vCPUs (AMD EPYC, Intel Xeon).", "r²SCAN relaxation in VASP, after an impact (145 atoms): 965 s on 32 vCPUs (AMD EPYC).", "single points in VASP (r²SCAN, r²SCAN+rVV10, PBEsol, RPBE), 3 runs (145 to 148 atoms): 189 to 226 s each on 32 vCPUs (AMD EPYC).", "single points of a free atom or molecule in VASP, in several spin states (r²SCAN, r²SCAN+rVV10, PBEsol, RPBE), 2 runs (1 to 2 atoms): 54 to 57 s each on 16 vCPUs (AMD EPYC, Intel Xeon).", "r²SCAN relaxation in VASP, after an impact (2 atoms): 177 s on 4 vCPUs (Intel Xeon).", "r²SCAN single point in VASP, with Bader's charges by critic2 (147 atoms): 167 s on 32 vCPUs (AMD EPYC)."]}